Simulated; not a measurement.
{"formula": "V6Ga2P", "space_group": "P-62m", "property": "plasma frequency and Fermi velocity", "method": {"name": "r²SCAN", "program": "The DFT code and BoltzTraP2 26.3.1", "known_error": "In our tests on 28 metals, its plasma frequencies missed the measured ones by 13% in the median and were mostly too high, most of all in the magnets Fe and FeSn, at 1.7 and 2.6 times the measured."}, "notes": ["BoltzTraP2 interpolated the bands from 400 irreducible k-points. The sums over the Fermi surface are at 300 K, without spin–orbit coupling, averaged over magnetic domains. The plasma frequency is Drude's, unscreened. All electrons are taken to have one mean free path λ, which isn't calculated. Correlations that make electrons heavier are left out.", "These are the figures of the magnetic order that is given, and can change much with that order.", "The remaining notes are on the crystal's structure and ground state.", "r²SCAN can give a metal moments that are too large, or that the real one lacks, and can choose the wrong order."], "caution": "The crystal's structure or ground state is in some doubt; see the notes after the results.", "structure": {"cell": {"a": 6.772, "c": 3.128}, "sites": [["V", "3f", 0.2543, 0, 0], ["V", "3g", 0.6324, 0, 0.5], ["Ga", "2c", "1/3", "2/3", 0], ["P", "1b", 0, 0, 0.5]], "relaxed_in": "r²SCAN", "starting_structure": "a guess, made by putting other elements into another crystal's structure, and relaxing or resizing it with learned potentials"}, "values": {"plasma_frequency_eV": 1.86, "rms_fermi_velocity_1e5_m_per_s": 1.78, "resistivity_times_mean_free_path_1e-16_ohm_m2": 27.8, "lowest_plasma_frequency_eV": 1.8, "highest_plasma_frequency_eV": 1.89, "resistivity_times_mean_free_path_along_best_axis_1e-16_ohm_m2": 27.0, "resistivity_times_mean_free_path_along_worst_axis_1e-16_ohm_m2": 28.2}, "ground_state": {"method": "r²SCAN", "program": "dft", "energy_above_hull_meV_per_atom": 15, "magnetic_order": "antiferromagnetic"}, "notes_on_the_results": {"notes": ["The plasma frequency is 1.89 eV in the ab plane and 1.80 along c, with a root mean square of 1.86. On their own k-mesh, these sums have 0.57 states per eV and atom at the Fermi level.", "The resistivity times λ is 28.2 × 10⁻¹⁶ Ω m² in the ab plane and 27.0 along c, with a harmonic mean of 27.8.", "The remaining notes are on the crystal's structure and ground state.", "In its magnetic order, a distortion strains the crystal by up to 0.3% and shifts atoms by up to 0.02 Å, which is averaged out in the structure that is given."]}, "run_times": {"this_property": ["r²SCAN single point with band energies, 5 runs (18 atoms, 512 k-points, spin-polarised): from 48 s (bands at 66 k-points) to 2.3 min (bands at 320 k-points) on 16 vCPUs (AMD EPYC), summing to 8.3 min.", "BoltzTraP2, band interpolation and Boltzmann transport, 3 runs (18 atoms, 24 bands): from 5 s (66 irreducible k-points) to 6 s (400 irreducible k-points) on 4 vCPUs (AMD EPYC), summing to 17 s.", "Together these used 2.2 vCPU-hours."]}}